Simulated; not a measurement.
{"material": "amorphous Si₉₀Al₁₀ oxide", "family": "silicate, aluminate and oxynitride glasses", "design": {"Al": 10, "Mg": 0, "Sr": 0, "La": 0, "Y": 0, "Sc": 0, "Ta": 0, "Ti": 0, "nitrogen": 0}, "nominal_atomic_percent": {"Si": 30.51, "Al": 3.39, "O": 66.1}, "method": "One small cell of this glass, which a learned potential quenched from the melt. r²SCAN in the DFT code relaxed the atoms without spin, in a cell whose volume the potential had set, and HSE06 was run on the result. A gap lies between a cell's highest filled and lowest empty levels at Γ, so tail and defect states count. The formation energy is from the elements' crystals and O₂ and N₂ molecules, with no correction. The quench is many orders of magnitude faster than any real melt's, and the glass has no hydrogen or pores, so a deposited film may be denser or lighter. This composition may crystallise or unmix when it is really melted.", "check_against_measurements": "None of these values has been checked against measurements.", "atoms_in_the_cell": {"Al": 2, "O": 53, "Si": 25}, "shows_crystalline_order": false, "formation_energy_ev_per_atom": -2.896, "r2scan_gap_ev": 4.353, "hse06_gap_ev": 5.469, "relaxation": {"converged": true, "steps": 7, "energy_change_ev": -0.106, "largest_force_left_ev_per_angstrom": 0.043}, "structure_from_the_learned_potential": {"cubic_cell_side_angstrom": 10.673, "positions_angstrom": {"Al": [[9.805, 1.48, 3.851], [2.795, 0.707, 6.579]], "O": [[10.153, 1.174, 8.234], [1.87, 5.254, 5.205], [2.891, 0.404, 8.293], [7.021, 10.275, 0.809], [9.649, 3.227, 6.746], [1.263, 4.93, 7.681], [7.576, 7.826, 1.623], [0.789, 8.276, 10.047], [9.4, 9.77, 1.671], [2.431, 7.591, 4.155], [10.232, 4.067, 1.433], [9.593, 5.609, 3.409], [7.995, 4.812, 7.934], [5.929, 5.865, 1.102], [7.693, 6.344, 10.019], [9.396, 2.062, 0.012], [8.388, 7.448, 7.714], [2.648, 9.778, 5.791], [4.917, 3.946, 7.221], [2.908, 9.791, 10.629], [5.644, 4.048, 9.882], [10.317, 6.65, 1.069], [4.815, 6.178, 8.461], [3.862, 5.383, 3.487], [1.516, 5.596, 10.212], [10.113, 5.957, 5.989], [7.592, 9.637, 3.51], [6.961, 2.664, 6.528], [7.966, 4.718, 5.294], [10.068, 8.975, 4.067], [4.338, 1.541, 6.201], [3.234, 4.059, 9.169], [7.53, 9.719, 8.824], [7.604, 3.748, 0.947], [5.927, 8.216, 10.345], [6.033, 8.289, 7.241], [5.276, 3.379, 4.637], [10.048, 6.2, 9.109], [5.182, 3.602, 1.924], [0.901, 2.975, 9.556], [1.41, 7.459, 6.605], [1.325, 1.698, 6.385], [8.162, 9.465, 6.13], [3.792, 8.581, 8.554], [0.374, 0.572, 3.141], [3.926, 7.402, 6.219], [1.18, 9.195, 1.795], [9.593, 1.092, 5.482], [0.621, 0.311, 10.443], [1.436, 5.566, 2.629], [8.834, 2.273, 2.711], [8.159, 7.298, 4.73], [5.163, 10.616, 9.604]], "Si": [[9.006, 3.005, 1.275], [6.121, 4.287, 0.718], [4.65, 7.58, 7.649], [4.664, 4.566, 8.676], [10.658, 9.751, 2.721], [1.334, 9.584, 0.206], [4.774, 4.111, 3.363], [10.42, 1.763, 6.721], [0.352, 6.731, 10.28], [8.517, 6.167, 8.657], [3.667, 10.06, 9.223], [10.643, 1.622, 9.722], [1.665, 4.356, 9.147], [10.562, 5.47, 2.145], [8.968, 5.91, 4.851], [5.344, 2.773, 6.202], [8.139, 3.804, 6.648], [2.374, 6.0, 3.855], [6.78, 7.067, 0.44], [6.435, 9.751, 10.045], [7.858, 9.403, 1.905], [2.583, 8.19, 5.7], [8.515, 8.876, 4.653], [0.988, 5.889, 6.431], [7.539, 8.781, 7.472]]}}, "structure_relaxed_by_dft": {"cubic_cell_side_angstrom": 10.673, "positions_angstrom": {"Al": [[9.754, 1.463, 3.855], [2.774, 0.699, 6.593]], "O": [[10.159, 1.156, 8.231], [1.839, 5.229, 5.184], [2.868, 0.398, 8.305], [7.006, 10.293, 0.796], [9.655, 3.227, 6.781], [1.268, 4.91, 7.675], [7.642, 7.858, 1.567], [0.787, 8.27, 10.058], [9.39, 9.856, 1.678], [2.451, 7.574, 4.164], [10.266, 4.036, 1.45], [9.611, 5.597, 3.408], [7.977, 4.804, 7.927], [5.968, 5.892, 1.139], [7.673, 6.31, 10.016], [9.416, 2.043, 0.018], [8.356, 7.44, 7.703], [2.641, 9.77, 5.799], [4.922, 3.943, 7.243], [2.91, 9.777, 10.642], [5.648, 4.074, 9.901], [10.306, 6.633, 1.058], [4.824, 6.186, 8.47], [3.841, 5.342, 3.48], [1.493, 5.583, 10.211], [10.111, 5.94, 5.997], [7.573, 9.623, 3.496], [6.964, 2.661, 6.521], [7.987, 4.697, 5.283], [10.042, 9.008, 4.055], [4.339, 1.534, 6.218], [3.236, 4.06, 9.184], [7.552, 9.725, 8.829], [7.653, 3.773, 0.912], [5.938, 8.223, 10.334], [6.012, 8.334, 7.269], [5.261, 3.377, 4.653], [10.035, 6.193, 9.101], [5.267, 3.623, 1.959], [0.902, 2.963, 9.539], [1.421, 7.441, 6.592], [1.315, 1.7, 6.374], [8.144, 9.461, 6.115], [3.74, 8.578, 8.532], [0.372, 0.611, 3.162], [3.935, 7.377, 6.223], [1.161, 9.208, 1.805], [9.562, 1.12, 5.49], [0.634, 0.303, 10.437], [1.447, 5.579, 2.61], [8.808, 2.271, 2.703], [8.158, 7.286, 4.721], [5.153, 10.598, 9.566]], "Si": [[9.033, 2.987, 1.271], [6.169, 4.327, 0.723], [4.642, 7.587, 7.658], [4.665, 4.586, 8.692], [10.649, 9.798, 2.721], [1.335, 9.578, 0.216], [4.801, 4.118, 3.378], [10.419, 1.756, 6.725], [0.342, 6.729, 10.268], [8.499, 6.156, 8.645], [3.647, 10.048, 9.221], [10.655, 1.605, 9.712], [1.658, 4.345, 9.148], [10.574, 5.462, 2.134], [8.98, 5.905, 4.851], [5.342, 2.759, 6.235], [8.148, 3.795, 6.648], [2.362, 5.993, 3.863], [6.796, 7.093, 0.428], [6.432, 9.762, 10.031], [7.858, 9.437, 1.887], [2.603, 8.186, 5.711], [8.498, 8.87, 4.637], [0.994, 5.881, 6.429], [7.532, 8.797, 7.473]]}}, "run_times": ["a learned potential's quench at 7 K/ps in LAMMPS, 4 melts to a run, 4 runs (399 to 401 atoms): 4,412 to 4,621 s each on 4 vCPUs (AMD EPYC).", "a learned potential's quench of 6 small cells in LAMMPS (80 atoms): 240 s on 4 vCPUs (AMD EPYC).", "r²SCAN relaxation, 6 runs (80 to 82 atoms): 17 to 123 s each on 16 vCPUs (AMD EPYC, Intel Xeon).", "r²SCAN single point, 6 runs (80 to 82 atoms): 6 to 12 s each on 16 vCPUs (AMD EPYC).", "HSE06 single point, 6 runs (80 to 82 atoms): 13 to 43 s each on 16 vCPUs (AMD EPYC, Intel Xeon)."]}